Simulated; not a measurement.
{"series": "Pairs of a vacancy of O with a defect on a site of Mg in rock-salt MgO, at the charge -1", "what_changes": "the partner", "about": "These values are gathered from the members' own records, and the series may have further members that aren't given here. A pair of members is compared in the methods that have both. The methods disagree on it if two put it in opposite orders, each by more than any stated margin, and it's otherwise too close to tell if one is within that margin. Signs are counted likewise. A percentage is null where the mean size is within the margin. Agreement between methods doesn't show that they're right.", "quantities": [{"quantity": "the relaxation volume with the Fermi level tied to the valence band's edge, in Å³", "methods_and_checks": ["Plane-wave PAW DFT, from supercells' stresses, with each method on its own lattice. Against measurements, and as a share of their mean size, HSE06 missed the volumes of 12 dopants in Si, Ge, GaAs and diamond by 20% on average, the pressure shifts of 16 levels in Si, Ge, GaAs and InP by 19%, and the traceless dipoles of 6 defects in Si and diamond by 26%, with every clear sign right. Most of those levels' shifts are largely the band's own. No other host was checked, and so no oxide or nitride."], "members": [{"member": "Ga on a site of Mg", "HSE06": 14.6, "DD-r²SCAN": 14.4, "r²SCAN": 14.1}, {"member": "Li on a site of Mg", "HSE06": 2.5, "DD-r²SCAN": 2.4, "r²SCAN": 2.3}, {"member": "Na on a site of Mg", "HSE06": 7.7, "DD-r²SCAN": 7.3, "r²SCAN": 7.4}, {"member": "Ti on a site of Mg", "HSE06": 8.3, "DD-r²SCAN": 8.3, "r²SCAN": 8.2}, {"member": "a vacancy of Mg", "HSE06": 3.5, "DD-r²SCAN": 3.3, "r²SCAN": 3.1}], "agreement": {"margin": 0.7, "all methods": {"on_each_member's_sign": {"agree": 5, "disagree": 0}, "on_each_pair's_order": {"agree": 9, "disagree": 0, "too_close_to_tell": 1}}, "DD-r²SCAN against HSE06": {"on_each_member's_sign": {"agree": 5, "disagree": 0}, "on_each_pair's_order": {"agree": 9, "disagree": 0, "too_close_to_tell": 1}, "mean_difference": -0.18, "mean_absolute_difference_as_percent_of_the_mean_size": 2.5, "mean_absolute_difference_in_changes_between_members_as_percent_of_their_mean_size": 3.1}, "r²SCAN against HSE06": {"on_each_member's_sign": {"agree": 5, "disagree": 0}, "on_each_pair's_order": {"agree": 9, "disagree": 0, "too_close_to_tell": 1}, "mean_difference": -0.3, "mean_absolute_difference_as_percent_of_the_mean_size": 4.1, "mean_absolute_difference_in_changes_between_members_as_percent_of_their_mean_size": 3.4}}}]}